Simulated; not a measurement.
{"property": "energy of slip along a plane", "host": "ZnO", "host_structure": "wurtzite", "slip": "slip by [0 0 0 1] on (1 0 -1 0)", "series": ["The slip by [0 0 0 1] on (1 0 -1 0) in wurtzite crystals", "Slip in wurtzite ZnO"], "definition": "It's the generalised stacking-fault energy: the excess over the perfect crystal, for each unit of area, as the crystal above a plane slips on that below. Its highest value is the unstable fault energy, and isn't a dislocation's Peierls barrier. On the straight path the atoms and the cell relax only along the normal. Its second half mirrors its first. No atom relaxes along the vector, and the plane keeps its smallest cell, so a lower route may exist. Where the plane has unlike gaps between its layers of atoms, the curve is for one of them, which the structure shows.", "method": "r²SCAN, with plane waves and PAW, in a leaning periodic cell of 32 atoms with no vacuum, and one slip plane in its 22 Å. The learned potential PET-MAD mapped 187 shifts, up to 1.8 Å to either side of the straight path. It found no route over 4% lower, and r²SCAN's top fell by under 2% when it was shaken and freed sideways. The plane waves faded out smoothly about a cutoff of 540 eV, with Gaussian smearing of 0.05 eV, and energies are taken to zero width. It was relaxed on 8×5×1 (generalised) k-points, and its energy is on 14×9×1 (generalised). The DFT code's search for lower electronic states ran on each final structure, and included magnetic ones. HSE06, PBEsol and LDA repeated the highest points as single points on r²SCAN's structures, at 510, 510 and 510 eV. The structures were scaled by 0.999 for PBEsol and 0.986 for LDA, which brings the pure host to that functional's own volume. HSE06 took the coarser mesh, and its energies add r²SCAN's change from that to the finer one. There is no spin–orbit coupling, and no vibration or temperature. Neighbours are listed out to 2.40 Å, or to 1.22 times the nearest one's distance if that is more.", "known_errors": "The energy of slip hasn't been checked against measurements. Cells half as long again moved six curves' tops by 0.3% on average. A search on a wider grid, with about four times the points, found no lower unbroken path for any of 20 curves drawn at random.", "doubts": ["Some of these results are doubtful; see the notes after them."], "geometry_r2SCAN": {"vector_in_the_printed_cells_ang": [0.0, -5.212, 0.0], "its_length_ang": 5.212, "gap_between_the_atomic_planes_ang": 1.868}, "straight_path": {"highest_energy_mJ_per_m2": {"r2SCAN": 2596, "HSE06": 2376, "PBEsol": 2399, "LDA": 2780}, "agreement": "The methods agree on the sign. They span 404, or 16% of their mean size.", "its_share_of_the_vector": 0.5, "steepest_slope_r2SCAN_GPa": 21.47, "curve_r2SCAN": {"share_of_the_vector": [0.062, 0.125, 0.188, 0.25, 0.312, 0.375, 0.41, 0.438, 0.5], "energy_mJ_per_m2": [149, 603, 1278, 1899, 2371, 2580, 2591, 2594, 2596], "restoring_stress_GPa": [9.22, 18.44, 20.98, 17.05, 10.92, 2.74, 0.17, 0.14, 0.0], "expansion_along_the_normal_ang": [-0.02, -0.05, 0.01, 0.16, 0.41, 1.09, 2.96, 2.9, 2.96], "gap_on_the_mesh_eV": [1.55, 1.51, 1.08, 0.57, 0.47, 0.74, 1.07, 1.08, 1.08], "shortest_distance_across_the_plane_ang": ["Zn–O 1.95", "Zn–O 1.96", "Zn–O 2.03", "Zn–O 2.19", "Zn–O 2.58", "O–O 3.20", "O–O 4.95", "O–O 4.87", "O–O 4.92"]}, "at_the_highest_point_r2SCAN": {"on_the_coarser_mesh_mJ_per_m2": 2596, "nearest_inequivalent_atoms": [{"element": "Zn", "height_ang": -2.75, "neighbours_ang": "2 O at 1.875, 1 O at 1.988", "bader_charge_e": 1.25}, {"element": "O", "height_ang": -2.56, "neighbours_ang": "2 Zn at 1.910, 1 Zn at 1.988", "bader_charge_e": -1.26}, {"element": "O", "height_ang": 2.36, "neighbours_ang": "2 Zn at 1.910, 1 Zn at 1.988", "bader_charge_e": -1.26}, {"element": "Zn", "height_ang": 2.56, "neighbours_ang": "2 O at 1.875, 1 O at 1.988", "bader_charge_e": 1.25}, {"element": "Zn", "height_ang": 3.16, "neighbours_ang": "2 O at 1.910, 1 O at 1.981, 1 O at 2.056", "bader_charge_e": 1.28}, {"element": "O", "height_ang": 3.27, "neighbours_ang": "2 Zn at 1.875, 1 Zn at 1.981, 1 Zn at 2.015", "bader_charge_e": -1.27}], "cell_ang": [[3.236, 0.0, 0.0], [0.0, 5.212, 0.0], [0.0, -2.606, 25.378]], "atoms_ang": ["Zn 0.000 0.007 -0.353", "O 0.000 3.240 -0.362", "Zn 1.618 2.613 0.569", "O 1.618 0.634 0.580", "Zn 1.618 0.007 2.453", "O 1.618 3.240 2.439", "Zn 0.000 2.613 3.360", "O 0.000 0.634 3.383", "Zn 0.000 0.007 5.270", "O 0.000 3.240 5.236", "Zn 1.618 2.613 6.119", "O 1.618 0.634 6.180", "Zn 1.618 0.007 8.139", "O 1.618 3.240 8.034", "Zn 0.000 2.613 8.744", "O 0.000 0.634 8.938", "Zn 0.000 2.613 14.049", "O 0.000 0.634 13.855", "Zn 1.618 0.007 14.655", "O 1.618 3.240 14.760", "Zn 1.618 2.613 16.674", "O 1.618 0.634 16.613", "Zn 0.000 0.007 17.523", "O 0.000 3.240 17.558", "Zn 0.000 2.613 19.434", "O 0.000 0.634 19.410", "Zn 1.618 0.007 20.341", "O 1.618 -1.972 20.355", "Zn 1.618 2.613 22.225", "O 1.618 0.634 22.213", "Zn 0.000 0.007 23.146", "O 0.000 -1.972 23.156"]}}, "perfect_crystal_r2SCAN": {"space_group": "P6_3mc (186)", "unstrained_cell_to_which_the_indices_refer": {"a_ang": 3.236, "b_ang": 3.236, "c_ang": 5.212, "alpha": 90.0, "beta": 90.0, "gamma": 120.0}, "bulk_modulus_at_fixed_shape_and_sites_GPa": 150, "unstrained_gap_eV": 1.26, "atoms": [{"element": "Zn", "neighbours_ang": "3 O at 1.971, 1 O at 1.979", "bader_charge_e": 1.29}, {"element": "O", "neighbours_ang": "3 Zn at 1.971, 1 Zn at 1.979", "bader_charge_e": -1.29}]}, "notes_on_the_results": {"doubts": ["A relaxation ended before it had converged.", "On the straight path the crystal came apart at 0.41, 0.44 and 0.50 of the vector, so the energy there is that of two constrained faces, and no barrier to slip."]}, "run_times": ["r²SCAN relaxation of the perfect crystal, in the DFT code (4 atoms): 13 s on 8 vCPUs (AMD EPYC).", "a search of paths of slip on the learned potential PET-MAD (20 atoms): 42 s on 16 vCPUs (AMD EPYC).", "r²SCAN single points of the perfect crystal, in the DFT code (32 atoms): 348 s on 8 vCPUs (Intel Xeon).", "r²SCAN relaxations and single points along a slip, in the DFT code, 10 runs (32 atoms): 61 to 433 s each on 16 vCPUs (AMD EPYC, AMD EPYC 9755, Intel Xeon, Intel Xeon 6975P-C).", "HSE06 single points on r²SCAN's structures, in the DFT code (32 atoms): 309 s on 16 vCPUs (AMD EPYC).", "PBEsol search for the perfect crystal's volume, in the DFT code (4 atoms): 4 s on 8 vCPUs (AMD EPYC).", "PBEsol single points on r²SCAN's structures, in the DFT code (32 atoms): 55 s on 16 vCPUs (AMD EPYC).", "LDA search for the perfect crystal's volume, in the DFT code (4 atoms): 6 s on 8 vCPUs (AMD EPYC).", "LDA single points on r²SCAN's structures, in the DFT code (32 atoms): 64 s on 16 vCPUs (AMD EPYC)."]}